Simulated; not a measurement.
{"material": "F-43m AlP(110) on F-43m ScNiSb(110)", "family": "junctions of semiconductors and insulators", "design": {"substrate": "ScNiSb", "film": "AlP", "fit": 1}, "method": "One abrupt interface between two stoichiometric slabs in vacuum, at 0 K, with the film strained to the substrate. Indices are on the axes of each space group's standard setting. Each crystal was relaxed beforehand in r²SCAN+rVV10 in VASP. The learned potential PET-MAD ranked its faces and endings, and with D3 chose the arrangement, and but for magnetic metals and some other magnets set the film's thinning and inner displacements and each slab's far face, which DFT holds as they are. r²SCAN+rVV10 in our DFT code (PAW, 480 eV, dipole correction) relaxed up to 6 Å on each side of the interface, and the same atoms of each slab alone, for up to three pairs of endings. The values are those of the pair with the highest work of separation less the cost of its two cuts, which is the potential's less what the bare slabs gain in DFT. Band edges are those of the unstrained bulk crystals in HSE06, plus any spin–orbit shift from r²SCAN in VASP, lined up by the atoms' potentials in each slab's middle, and followed to the interface along any field there.", "check_against_measurements": {"summary": "The valence offsets were compared with published measurements on 103 pairs, whatever face was measured, and the conduction offsets on 40, many of them derived from measured gaps. They were 0.91 and 0.93 eV off (root mean square). Half of the valence offsets were within 0.38 eV, but 19 missed by over 1 eV, and the worst by 3.9 eV. Sorted afterwards, those with a face that is said to be made neutral by a partly filled plane, or with a warning of a field, did no better than predicting no change, and those with a gap of over 6 eV were about 1.2 eV off. The work and the dipole are unchecked. About a fifth of the library was added after this comparison: most of its magnets, ordered alloys and semimetals, every crystal of over 24 atoms, and those with Pr, Nd or a noble gas.", "properties": {"valence offset": {"bar": "missed, with a mean error in a change of 0.92 eV, against a bar of 0.35 and 1.76 for predicting no change", "least_change_taken_as_resolved": "0.95 eV"}, "conduction offset": {"bar": "missed, with a mean error in a change of 0.70 eV, against a bar of 0.35 and 1.42 for predicting no change", "least_change_taken_as_resolved": "0.95 eV"}}}, "known_limit": "Our DFT code often warns that a k-mesh, which is shifted off Γ, lacks the crystal's symmetry. For 107 bulk crystals with that warning, the HSE06 gaps were within 0.1 eV of VASP's. Its effect on the slabs is untested.", "warnings": ["Nothing tests how far the two crystals would react in time, or whether this interface could be grown. Other faces, endings or oxygen contents can give very different values."], "substrate": {"formula": "ScNiSb", "space_group": "F-43m", "lattice_lengths_A": [6.066, 6.066, 6.066], "face": "(110)", "cells_in_the_ending": 1, "outer_planes_before_relaxing": "ScNiSb, ScNiSb at 2.1 Å", "on_the_relaxed_bare_face": "each element's outermost atom lies at a depth of 0.0 Å for Sb, 0.2 Å for Sc and 0.3 Å for Ni", "hse06_gap_eV": 0.36, "r2scan_rvv10_gap_without_spin_orbit_coupling_eV": 0.35, "spin_orbit_coupling_included": true, "bare_ionisation_energy_eV": 4.02, "bare_electron_affinity_eV": 3.66}, "film": {"formula": "AlP", "space_group": "F-43m", "lattice_lengths_A": [5.464, 5.464, 5.464], "face": "(110)", "cells_in_the_ending": 1, "outer_planes_before_relaxing": "AlP, AlP at 1.9 Å", "on_the_relaxed_bare_face": "each element's outermost atom lies at a depth of 0.0 Å for P and 0.6 Å for Al", "note": "The lattice lengths are the unstrained crystal's, and the bare levels the strained film's.", "hse06_gap_eV": 2.27, "r2scan_rvv10_gap_without_spin_orbit_coupling_eV": 1.86, "spin_orbit_coupling_included": false, "bare_ionisation_energy_eV": 6.07, "bare_electron_affinity_eV": 3.8}, "fit": "4 cells of AlP(110) on 3 of ScNiSb(110), with [1-10] along [1-1-2], in 78.1 Å² and 179 atoms; the film is strained by −3.9% and −3.9% in the plane and +2.6% along its normal", "values": {"valence_offset_eV": -1.36, "conduction_offset_eV": 0.55, "work_of_separation_J_per_m2": 1.53, "shortest_distance_across_A": 2.29, "interface_dipole_eV": 0.69, "alignment": "straddling (type I), with the lower conduction edge in ScNiSb and the higher valence edge in ScNiSb"}, "standard_errors": {}, "definitions": {"valence_offset_eV": "The film's valence edge less the substrate's.", "conduction_offset_eV": "The film's conduction edge less the substrate's.", "work_of_separation_J_per_m2": "The energy to part the interface into two relaxed slabs, with the film still strained.", "shortest_distance_across_A": "The shortest distance between an atom of the substrate and one of the film.", "interface_dipole_eV": "How far joining raises the film's levels against the substrate's, from where a common vacuum level puts them."}, "search": ["the learned potential PET-MAD, with D3's dispersion, relaxed 32 placings, and has a work of separation of 1.57 J/m² for this one", "ScNiSb ends, before relaxing and in one cell of its face, in ScNiSb, ScNiSb at 2.1 Å", "AlP ends, before relaxing and in one cell of its face, in AlP, AlP at 1.9 Å"], "other_endings": [], "bonding": "shortest distance across 2.29 Å (P–Ni, the film's atom first); contacts within 1.17 times their covalent radii and 0.7 Å of both atoms' shortest: P–Ni 2.6 per nm² at 2.29–2.36 Å, Al–Ni 2.6 per nm² at 2.38–2.41 Å, P–Sc 5.1 per nm² at 2.55–2.87 Å, P–Sb 1.3 per nm² at 2.69 Å, Al–Sb 5.1 per nm² at 2.85–2.99 Å, Al–Sc 3.8 per nm² at 2.90–3.01 Å", "structure": {"cell_A": [[4.289, 6.066, 0.0], [-8.578, 6.066, 0.0], [0.0, 0.0, 56.0]], "symbols": "Sc Ni Sb Sc Ni Sb Sc Ni Sb Sc Ni Sb Sc Ni Sb Sc Ni Sb Sc Ni Sb Sc Ni Sb Sc Ni Sb Sc Ni Sb Sc Ni Sb Sc Ni Sb Sc Ni Sb Sc Ni Sb Sc Ni Sb Sc Ni Sb Sc Ni Sb Sc Ni Sb Sc Ni Sb Sc Ni Sb Sc Ni Sb Sc Ni Sb Sc Ni Sb Sc Ni Sb Sc Ni Sb Sc Ni Sb Sc Ni Sb Sc Ni Sb Sc Ni Sb Sc Ni Sb Sc Ni Sb Sc Ni Sb Sc Ni Sb Al P Al P Al P Al P Al P Al P Al P Al P Al P Al P Al P Al P Al P Al P Al P Al P Al P Al P Al P Al P Al P Al P Al P Al P Al P Al P Al P Al P Al P Al P Al P Al P Al P Al P Al P Al P Al P Al P Al P Al P", "substrate_atoms": 99, "positions_from_the_learned_potential_A": [[-4.29, 6.03, 7.34], [-2.14, 10.52, 7.44], [-4.29, 9.08, 7.13], [-2.14, 9.09, 9.39], [-4.29, 7.57, 9.43], [-6.43, 6.08, 9.42], [-4.29, 6.07, 11.55], [-2.15, 10.61, 11.55], [-4.29, 9.1, 11.55], [-2.14, 9.1, 13.68], [-4.29, 7.58, 13.68], [-2.14, 6.07, 13.68], [-4.29, 12.13, 15.82], [-6.43, 4.55, 15.82], [-4.29, 9.1, 15.82], [-2.14, 9.1, 17.97], [-4.29, 7.58, 17.97], [-2.14, 6.07, 17.97], [-4.29, 6.07, 20.11], [-2.14, 10.62, 20.11], [-4.29, 9.1, 20.11], [-2.14, 9.1, 22.25], [-4.29, 7.58, 22.25], [-2.14, 6.07, 22.25], [-4.27, 6.04, 24.4], [-2.14, 10.6, 24.37], [-4.29, 9.08, 24.38], [-2.11, 9.08, 26.44], [-4.29, 7.49, 26.52], [-2.11, 6.05, 26.67], [-4.42, 6.14, 28.83], [-2.27, 10.68, 28.64], [-4.29, 9.18, 28.36], [-4.29, 12.1, 7.34], [2.14, 4.45, 7.44], [0.0, 3.01, 7.13], [-6.43, 9.09, 9.39], [-0.0, 1.51, 9.43], [2.14, 6.08, 9.42], [-8.58, 6.07, 11.55], [2.14, 4.55, 11.55], [-0.0, 3.03, 11.55], [-6.43, 9.1, 13.68], [-0.0, 1.52, 13.68], [-6.43, 6.07, 13.68], [-0.0, 6.07, 15.82], [2.14, 4.55, 15.82], [0.0, 3.03, 15.82], [2.14, 3.03, 17.97], [0.0, 1.52, 17.97], [-6.43, 6.07, 17.97], [0.0, 0.0, 20.11], [2.14, 4.55, 20.11], [-0.0, 3.03, 20.11], [-6.43, 9.1, 22.25], [0.0, 1.52, 22.25], [-6.43, 6.07, 22.25], [-8.56, 6.06, 24.36], [2.13, 4.54, 24.33], [-0.03, 3.05, 24.36], [2.1, 3.0, 26.41], [-0.01, 1.53, 26.45], [-6.46, 6.05, 26.52], [4.15, 6.14, 28.59], [2.22, 4.54, 28.49], [0.1, 3.05, 28.64], [0.0, 6.03, 7.34], [-2.14, 4.45, 7.44], [0.0, 9.08, 7.13], [-2.14, 3.03, 9.39], [-0.0, 7.57, 9.43], [-2.15, 6.08, 9.42], [0.0, 6.07, 11.55], [-2.15, 4.55, 11.55], [-4.29, 3.03, 11.55], [-2.14, 3.03, 13.68], [0.0, 7.58, 13.68], [2.14, 6.07, 13.68], [-4.29, 6.07, 15.82], [-2.14, 4.55, 15.82], [0.0, 9.1, 15.82], [-2.14, 3.03, 17.97], [-0.0, 7.58, 17.97], [2.14, 6.07, 17.97], [0.0, 6.07, 20.11], [-2.14, 4.55, 20.11], [-0.0, 9.1, 20.11], [-2.14, 3.03, 22.25], [-0.0, 7.58, 22.25], [2.14, 6.07, 22.25], [-0.03, 6.08, 24.4], [-2.15, 4.56, 24.43], [-4.26, 3.03, 24.39], [-2.14, 3.05, 26.61], [0.02, 7.6, 26.56], [2.14, 6.08, 26.43], [0.41, 6.14, 28.85], [-2.13, 4.63, 28.84], [-0.2, 9.21, 28.66], [-3.8, 7.24, 48.22], [-3.95, 5.07, 48.87], [-3.07, 4.45, 46.76], [-5.17, 8.21, 46.62], [-4.12, 7.46, 44.65], [-4.07, 5.15, 44.71], [-3.07, 4.44, 42.71], [-5.17, 8.2, 42.7], [-4.14, 7.48, 40.72], [-4.09, 5.17, 40.72], [-3.07, 4.44, 38.74], [-5.17, 8.2, 38.74], [-4.14, 7.48, 36.76], [-4.09, 5.17, 36.76], [-3.1, 4.44, 34.77], [-5.1, 8.12, 34.74], [-4.06, 7.41, 32.74], [-4.12, 5.09, 32.71], [-2.97, 3.98, 30.96], [-5.03, 8.13, 30.71], [0.49, 4.21, 48.22], [0.34, 2.04, 48.87], [-7.36, 7.49, 46.76], [-0.88, 5.17, 46.62], [0.17, 4.43, 44.65], [0.22, 2.12, 44.71], [-7.36, 7.48, 42.71], [-0.88, 5.17, 42.7], [0.15, 4.44, 40.72], [0.19, 2.14, 40.72], [-7.36, 7.48, 38.74], [-0.88, 5.17, 38.74], [0.15, 4.44, 36.76], [0.19, 2.14, 36.76], [-7.32, 7.52, 34.8], [-0.92, 5.2, 34.77], [0.05, 4.51, 32.75], [0.23, 2.2, 32.84], [-7.35, 7.69, 30.81], [-1.08, 5.39, 30.78], [-5.95, 4.21, 48.22], [-1.8, 8.1, 48.87], [-0.93, 7.49, 46.76], [-7.31, 5.17, 46.62], [-6.27, 4.43, 44.65], [-1.93, 8.19, 44.71], [-0.93, 7.48, 42.71], [-3.02, 11.23, 42.7], [-2.0, 10.51, 40.72], [-1.95, 8.2, 40.72], [-0.93, 7.48, 38.74], [-3.02, 11.23, 38.74], [-2.0, 10.51, 36.76], [-1.95, 8.2, 36.76], [-0.92, 7.51, 34.8], [-7.34, 5.22, 34.78], [-6.4, 4.61, 32.74], [-1.97, 8.37, 32.85], [-0.69, 7.68, 31.08], [-7.35, 5.31, 30.65], [-1.66, 1.18, 48.22], [2.49, 5.07, 48.87], [-5.22, 10.52, 46.76], [-3.02, 2.14, 46.62], [-1.98, 1.4, 44.65], [2.36, 5.15, 44.71], [-5.21, 10.51, 42.71], [1.27, 8.2, 42.7], [2.29, 7.48, 40.72], [2.34, 5.17, 40.72], [-5.21, 10.51, 38.74], [1.27, 8.2, 38.74], [2.29, 7.48, 36.76], [2.34, 5.17, 36.76], [-5.2, 10.42, 34.83], [-3.01, 2.13, 34.8], [2.41, 7.3, 32.97], [2.32, 5.02, 32.88], [3.11, 4.49, 30.74], [1.62, 7.74, 30.9]], "relaxed_positions_A": [[-4.29, 6.03, 7.34], [-2.14, 10.52, 7.44], [-4.29, 9.08, 7.13], [-2.14, 9.09, 9.39], [-4.29, 7.57, 9.43], [-6.43, 6.08, 9.42], [-4.29, 6.07, 11.55], [-2.15, 10.61, 11.55], [-4.29, 9.1, 11.55], [-2.14, 9.1, 13.68], [-4.29, 7.58, 13.68], [-2.14, 6.07, 13.68], [-4.29, 12.13, 15.82], [-6.43, 4.55, 15.82], [-4.29, 9.1, 15.82], [-2.14, 9.1, 17.97], [-4.29, 7.58, 17.97], [-2.14, 6.07, 17.97], [-4.29, 6.07, 20.11], [-2.14, 10.62, 20.11], [-4.29, 9.1, 20.11], [-2.14, 9.1, 22.25], [-4.29, 7.58, 22.25], [-2.14, 6.07, 22.25], [-4.27, 6.05, 24.41], [-2.14, 10.61, 24.37], [-4.29, 9.09, 24.38], [-2.12, 9.07, 26.45], [-4.29, 7.51, 26.53], [-2.12, 6.06, 26.68], [-4.43, 6.12, 28.81], [-2.27, 10.69, 28.64], [-4.29, 9.19, 28.37], [-4.29, 12.1, 7.34], [2.14, 4.45, 7.44], [0.0, 3.01, 7.13], [-6.43, 9.09, 9.39], [-0.0, 1.51, 9.43], [2.14, 6.08, 9.42], [-8.58, 6.07, 11.55], [2.14, 4.55, 11.55], [-0.0, 3.03, 11.55], [-6.43, 9.1, 13.68], [0.0, 1.52, 13.68], [-6.43, 6.07, 13.68], [0.0, 6.07, 15.82], [2.14, 4.55, 15.82], [0.0, 3.03, 15.82], [2.14, 3.03, 17.97], [0.0, 1.52, 17.97], [-6.43, 6.07, 17.97], [0.0, 0.0, 20.11], [2.14, 4.55, 20.11], [0.0, 3.03, 20.11], [-6.43, 9.1, 22.25], [0.0, 1.52, 22.25], [-6.43, 6.07, 22.25], [-8.57, 6.07, 24.37], [2.14, 4.55, 24.35], [-0.03, 3.04, 24.37], [2.1, 2.99, 26.42], [-0.02, 1.53, 26.47], [-6.46, 6.06, 26.52], [4.18, 6.15, 28.62], [2.23, 4.54, 28.52], [0.12, 3.05, 28.64], [0.0, 6.03, 7.34], [-2.14, 4.45, 7.44], [0.0, 9.08, 7.13], [-2.14, 3.03, 9.39], [-0.0, 7.57, 9.43], [-2.15, 6.08, 9.42], [0.0, 6.07, 11.55], [-2.15, 4.55, 11.55], [-4.29, 3.03, 11.55], [-2.14, 3.03, 13.68], [0.0, 7.58, 13.68], [2.14, 6.07, 13.68], [-4.29, 6.07, 15.82], [-2.14, 4.55, 15.82], [0.0, 9.1, 15.82], [-2.14, 3.03, 17.97], [0.0, 7.58, 17.97], [2.14, 6.07, 17.97], [0.0, 6.07, 20.11], [-2.14, 4.55, 20.11], [0.0, 9.1, 20.11], [-2.14, 3.03, 22.25], [0.0, 7.58, 22.25], [2.14, 6.07, 22.25], [-0.03, 6.08, 24.42], [-2.15, 4.56, 24.44], [-4.26, 3.03, 24.4], [-2.13, 3.05, 26.63], [0.02, 7.6, 26.57], [2.14, 6.08, 26.46], [0.42, 6.14, 28.89], [-2.15, 4.61, 28.85], [-0.23, 9.18, 28.68], [-3.79, 7.25, 48.28], [-3.94, 5.08, 48.93], [-3.07, 4.46, 46.82], [-5.16, 8.21, 46.69], [-4.11, 7.47, 44.72], [-4.06, 5.16, 44.77], [-3.06, 4.45, 42.77], [-5.16, 8.21, 42.77], [-4.13, 7.48, 40.79], [-4.09, 5.18, 40.79], [-3.06, 4.45, 38.81], [-5.16, 8.21, 38.8], [-4.13, 7.48, 36.82], [-4.09, 5.18, 36.82], [-3.09, 4.45, 34.81], [-5.08, 8.12, 34.79], [-4.05, 7.41, 32.76], [-4.12, 5.09, 32.76], [-2.98, 3.99, 30.99], [-5.03, 8.13, 30.73], [0.5, 4.22, 48.28], [0.35, 2.05, 48.93], [-7.35, 7.49, 46.82], [-0.87, 5.18, 46.69], [0.18, 4.44, 44.72], [0.23, 2.13, 44.77], [-7.35, 7.48, 42.77], [-0.87, 5.18, 42.77], [0.16, 4.45, 40.79], [0.2, 2.14, 40.79], [-7.35, 7.48, 38.81], [-0.87, 5.18, 38.8], [0.16, 4.45, 36.82], [0.2, 2.14, 36.82], [-7.31, 7.53, 34.85], [-0.9, 5.21, 34.81], [0.05, 4.53, 32.76], [0.24, 2.21, 32.88], [-7.35, 7.67, 30.84], [-1.1, 5.41, 30.8], [-5.94, 4.22, 48.28], [-1.79, 8.11, 48.93], [-0.92, 7.49, 46.82], [-7.3, 5.18, 46.69], [-6.26, 4.44, 44.72], [-1.92, 8.19, 44.77], [-0.92, 7.48, 42.77], [-3.01, 11.24, 42.77], [-1.99, 10.52, 40.79], [-1.94, 8.21, 40.79], [-0.92, 7.48, 38.81], [-3.01, 11.24, 38.8], [-1.99, 10.52, 36.82], [-1.94, 8.21, 36.82], [-0.92, 7.52, 34.84], [-7.33, 5.22, 34.84], [-6.41, 4.63, 32.77], [-1.96, 8.38, 32.89], [-0.69, 7.71, 31.09], [-7.36, 5.3, 30.68], [-1.65, 1.18, 48.28], [2.5, 5.08, 48.93], [-5.21, 10.53, 46.82], [-3.01, 2.15, 46.69], [-1.97, 1.41, 44.72], [2.37, 5.16, 44.77], [-5.21, 10.52, 42.77], [1.27, 8.21, 42.77], [2.3, 7.48, 40.79], [2.35, 5.18, 40.79], [-5.21, 10.52, 38.81], [1.27, 8.21, 38.8], [2.3, 7.48, 36.82], [2.35, 5.18, 36.82], [-5.2, 10.42, 34.87], [-2.99, 2.13, 34.85], [2.43, 7.3, 33.01], [2.33, 5.0, 32.92], [3.12, 4.51, 30.75], [1.62, 7.75, 30.94]], "largest_force_eV_per_A": 0.015}, "run_times": ["structure search with the learned potential PET-MAD and D3 (179 atoms): 175 s on 16 vCPUs (AMD EPYC).", "r²SCAN+rVV10 potentials and edges of a bulk crystal in our DFT code, 2 runs (2 to 3 atoms): 5 to 12 s each on 16 vCPUs (AMD EPYC).", "HSE06 band edges of a bulk crystal in our DFT code, 2 runs (2 to 3 atoms): 4 to 17 s each on 16 vCPUs (AMD EPYC).", "r²SCAN+rVV10 relaxation of a slab in our DFT code, 3 runs (80 to 179 atoms): 64 to 721 s each on 16 vCPUs (Intel Xeon).", "r²SCAN+rVV10 single point of a slab in our DFT code, 3 runs (80 to 179 atoms): 46 to 238 s each on 16 vCPUs (Intel Xeon)."]}